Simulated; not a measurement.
{"material": "Pm-3m TlBr(110) on R3m InSe(0001)", "family": "junctions of semiconductors and insulators", "design": {"substrate": "InSe R3m", "film": "TlBr", "fit": 1}, "method": "One abrupt interface between two stoichiometric slabs in vacuum, at 0 K, with the film strained to the substrate. Indices are on the axes of each space group's standard setting. Each crystal was relaxed beforehand in r²SCAN+rVV10 in VASP. The learned potential PET-MAD ranked its faces and endings, and with D3 chose the arrangement, and but for magnetic metals and some other magnets set the film's thinning and inner displacements and each slab's far face, which DFT holds as they are. r²SCAN+rVV10 in our DFT code (PAW, 480 eV, dipole correction) relaxed up to 6 Å on each side of the interface, and the same atoms of each slab alone, for up to three pairs of endings. The values are those of the pair with the highest work of separation less the cost of its two cuts, which is the potential's less what the bare slabs gain in DFT. Band edges are those of the unstrained bulk crystals in HSE06, plus any spin–orbit shift, lined up by the atoms' potentials in each slab's middle, and followed to the interface along any field there. The spin–orbit shifts of TlBr are HSE06's own, on that build. They're how far the whole zone's edges move, against the mean potential, when the coupling is turned on. The spin–orbit shifts of InSe are from r²SCAN in VASP.", "check_against_measurements": {"summary": "The valence offsets were compared with published measurements on 103 pairs, whatever face was measured, and the conduction offsets on 40, many of them derived from measured gaps. They were 0.91 and 0.93 eV off (root mean square). Half of the valence offsets were within 0.38 eV, but 19 missed by over 1 eV, and the worst by 3.9 eV. Sorted afterwards, those with a face that is said to be made neutral by a partly filled plane, or with a warning of a field, did no better than predicting no change, and those with a gap of over 6 eV were about 1.2 eV off. The work and the dipole are unchecked. About a fifth of the library was added after this comparison: most of its magnets, ordered alloys and semimetals, every crystal of over 24 atoms, and those with Pr, Nd or a noble gas.", "properties": {"valence offset": {"bar": "missed, with a mean error in a change of 0.92 eV, against a bar of 0.35 and 1.76 for predicting no change", "least_change_taken_as_resolved": "0.95 eV"}, "conduction offset": {"bar": "missed, with a mean error in a change of 0.70 eV, against a bar of 0.35 and 1.42 for predicting no change", "least_change_taken_as_resolved": "0.95 eV"}}}, "known_limit": "Our DFT code often warns that a k-mesh, which is shifted off Γ, lacks the crystal's symmetry. For 107 bulk crystals with that warning, the HSE06 gaps were within 0.1 eV of VASP's. Its effect on the slabs is untested.", "warnings": ["Nothing tests how far the two crystals would react in time, or whether this interface could be grown. Other faces, endings or oxygen contents can give very different values."], "caution": "Some of these results are doubtful; see the notes after them.", "substrate": {"formula": "InSe", "space_group": "R3m", "lattice_lengths_A": [4.022, 4.022, 25.297], "face": "(0001)", "cells_in_the_ending": 1, "outer_planes_before_relaxing": "Se, In at 1.3 Å", "on_the_relaxed_bare_face": "each element's outermost atom lies at a depth of 0.0 Å for Se and 1.3 Å for In", "hse06_gap_eV": 1.12, "r2scan_rvv10_gap_without_spin_orbit_coupling_eV": 0.8, "spin_orbit_coupling_included": true, "bare_ionisation_energy_eV": 5.68, "bare_electron_affinity_eV": 4.55}, "film": {"formula": "TlBr", "space_group": "Pm-3m", "lattice_lengths_A": [3.952, 3.952, 3.952], "face": "(110)", "cells_in_the_ending": 1, "outer_planes_before_relaxing": "TlBr, TlBr at 2.8 Å", "on_the_relaxed_bare_face": "each element's outermost atom lies at a depth of 0.0 Å for Br and 0.0 Å for Tl", "note": "The lattice lengths are the unstrained crystal's, and the bare levels the strained film's.", "hse06_gap_eV": 1.81, "r2scan_rvv10_gap_without_spin_orbit_coupling_eV": 2.19, "spin_orbit_coupling_included": true, "bare_ionisation_energy_eV": 5.85, "bare_electron_affinity_eV": 4.04}, "fit": "6 cells of TlBr(110) on 10 of InSe(0001), with [1-11] along [10-10], in 140.1 Å² and 204 atoms; the film is strained by +3.9% and +1.8% in the plane and −2.2% along its normal", "values": {"valence_offset_eV": -0.11, "conduction_offset_eV": 0.57, "work_of_separation_J_per_m2": 0.25, "shortest_distance_across_A": 3.46, "interface_dipole_eV": 0.06, "alignment": "between types I and II, as the two valence edges are nearly level"}, "standard_errors": {}, "definitions": {"valence_offset_eV": "The film's valence edge less the substrate's.", "conduction_offset_eV": "The film's conduction edge less the substrate's.", "work_of_separation_J_per_m2": "The energy to part the interface into two relaxed slabs, with the film still strained.", "shortest_distance_across_A": "The shortest distance between an atom of the substrate and one of the film.", "interface_dipole_eV": "How far joining raises the film's levels against the substrate's, from where a common vacuum level puts them."}, "search": ["the learned potential PET-MAD, with D3's dispersion, relaxed 32 placings, and has a work of separation of 0.27 J/m² for this one", "InSe ends, before relaxing and in one cell of its face, in Se, In at 1.3 Å", "TlBr ends, before relaxing and in one cell of its face, in TlBr, TlBr at 2.8 Å"], "other_endings": [], "bonding": "shortest distance across 3.46 Å (Tl–Se, the film's atom first); contacts within 1.17 times their covalent radii and 0.7 Å of both atoms' shortest: none", "structure": {"cell_A": [[0.0, 6.966, 0.0], [-20.11, 0.0, 0.0], [0.0, 0.0, 56.0]], "symbols": "Se In In Se Se In In Se Se In In Se Se In In Se Se In In Se Se In In Se Se In In Se Se In In Se Se In In Se Se In In Se Se In In Se Se In In Se Se In In Se Se In In Se Se In In Se Se In In Se Se In In Se Se In In Se Se In In Se Se In In Se Se In In Se Se In In Se Se In In Se Se In In Se Se In In Se Se In In Se Se In In Se Se In In Se Se In In Se Se In In Se Tl Br Tl Br Tl Br Tl Br Tl Br Tl Br Tl Br Tl Br Tl Br Tl Br Tl Br Tl Br Tl Br Tl Br Tl Br Tl Br Tl Br Tl Br Tl Br Tl Br Tl Br Tl Br Tl Br Tl Br Tl Br Tl Br Tl Br Tl Br Tl Br Tl Br Tl Br Tl Br Tl Br Tl Br Tl Br Tl Br Tl Br Tl Br Tl Br Tl Br Tl Br Tl Br", "substrate_atoms": 120, "positions_from_the_learned_potential_A": [[-14.07, 3.49, 6.99], [-16.08, 2.33, 8.26], [-16.09, 2.32, 11.06], [-12.07, 0.0, 12.33], [-16.09, 2.32, 15.43], [-14.08, 1.16, 16.7], [-14.08, 1.16, 19.49], [-16.09, 2.32, 20.76], [-14.08, 1.16, 23.86], [-16.09, 0.0, 25.12], [-18.11, 3.51, 27.93], [-14.09, 1.15, 29.23], [-16.08, 0.01, 6.99], [-18.09, 5.81, 8.26], [-18.1, 5.81, 11.06], [-14.08, 3.48, 12.33], [-18.1, 5.81, 15.43], [-16.09, 4.64, 16.7], [-16.09, 4.64, 19.49], [-18.1, 5.81, 20.76], [-16.09, 4.64, 23.86], [-18.1, 3.48, 25.13], [-0.03, 0.0, 27.94], [-16.11, 4.66, 29.23], [-10.05, 3.49, 6.99], [-12.06, 2.33, 8.26], [-12.07, 2.32, 11.06], [-8.04, 0.0, 12.33], [-12.07, 2.32, 15.43], [-10.06, 1.16, 16.7], [-10.06, 1.16, 19.49], [-12.07, 2.32, 20.76], [-10.06, 1.16, 23.86], [-12.07, 0.0, 25.14], [-14.12, 3.47, 27.94], [-10.04, 1.14, 29.21], [-12.06, 0.01, 6.99], [-14.07, 5.81, 8.26], [-14.08, 5.81, 11.06], [-10.06, 3.48, 12.33], [-14.08, 5.81, 15.43], [-12.07, 4.64, 16.7], [-12.07, 4.64, 19.49], [-14.08, 5.81, 20.76], [-12.07, 4.64, 23.86], [-14.08, 3.48, 25.14], [-16.07, 6.95, 27.91], [-12.06, 4.63, 29.16], [-6.03, 3.49, 6.99], [-8.04, 2.33, 8.26], [-8.04, 2.32, 11.06], [-4.02, 0.0, 12.33], [-8.04, 2.32, 15.43], [-6.03, 1.16, 16.7], [-6.03, 1.16, 19.49], [-8.04, 2.32, 20.76], [-6.03, 1.16, 23.86], [-8.04, 6.96, 25.13], [-10.02, 3.45, 27.91], [-6.04, 1.13, 29.21], [-8.04, 0.01, 6.99], [-10.05, 5.81, 8.26], [-10.06, 5.81, 11.06], [-6.03, 3.48, 12.33], [-10.06, 5.81, 15.43], [-8.04, 4.64, 16.7], [-8.04, 4.64, 19.49], [-10.06, 5.81, 20.76], [-8.04, 4.64, 23.86], [-10.05, 3.48, 25.12], [-12.07, 0.01, 27.94], [-8.04, 4.61, 29.21], [-2.01, 3.49, 6.99], [-4.02, 2.33, 8.26], [-4.02, 2.32, 11.06], [-0.0, 0.0, 12.33], [-4.02, 2.32, 15.43], [-2.01, 1.16, 16.7], [-2.01, 1.16, 19.49], [-4.02, 2.32, 20.76], [-2.01, 1.16, 23.86], [-4.02, 0.0, 25.12], [-6.03, 3.47, 27.94], [-2.04, 1.18, 29.18], [-4.02, 0.01, 6.99], [-6.03, 5.81, 8.26], [-6.03, 5.81, 11.06], [-2.01, 3.48, 12.33], [-6.03, 5.81, 15.43], [-4.02, 4.64, 16.7], [-4.02, 4.64, 19.49], [-6.03, 5.81, 20.76], [-4.02, 4.64, 23.86], [-6.03, 3.48, 25.14], [-8.04, 6.93, 27.93], [-4.01, 4.66, 29.21], [-18.09, 3.49, 6.99], [-20.11, 2.33, 8.26], [-0.0, 2.32, 11.06], [-16.09, 0.0, 12.33], [-0.0, 2.32, 15.43], [-18.1, 1.16, 16.7], [-18.1, 1.16, 19.49], [0.0, 2.32, 20.76], [-18.1, 1.16, 23.86], [-20.11, 6.96, 25.14], [-2.01, 3.48, 27.9], [-18.11, 1.17, 29.18], [-20.11, 0.01, 6.99], [-2.01, 5.81, 8.26], [-2.01, 5.81, 11.06], [-18.1, 3.48, 12.33], [-2.01, 5.81, 15.43], [-20.11, 4.64, 16.7], [0.0, 4.64, 19.49], [-2.01, 5.81, 20.76], [-0.0, 4.64, 23.86], [-2.01, 3.48, 25.12], [-4.02, 6.96, 27.9], [-0.03, 4.64, 29.21], [-5.1, 6.67, 48.98], [-8.46, 5.54, 49.01], [-6.77, 4.38, 46.34], [-6.77, 0.91, 46.34], [-8.45, 2.05, 43.5], [-8.45, 5.54, 43.5], [-6.77, 4.37, 40.76], [-10.12, 3.21, 40.76], [-8.45, 2.05, 38.03], [-8.45, 5.54, 38.03], [-6.78, 4.36, 35.19], [-10.09, 3.2, 35.24], [-8.49, 2.04, 32.45], [-8.45, 5.68, 32.59], [-8.45, 2.02, 48.98], [-11.81, 0.89, 49.01], [-10.12, 6.7, 46.34], [-10.12, 3.23, 46.34], [-11.8, 4.37, 43.5], [-11.8, 0.89, 43.5], [-10.12, 6.7, 40.76], [-13.47, 5.54, 40.76], [-11.8, 4.37, 38.03], [-11.8, 0.89, 38.03], [-10.14, 6.72, 35.21], [-13.51, 5.56, 35.25], [-11.83, 4.35, 32.57], [-11.83, 0.88, 32.55], [-15.16, 6.67, 48.98], [-18.51, 5.54, 49.01], [-16.83, 4.38, 46.34], [-16.82, 0.91, 46.34], [-18.5, 2.05, 43.5], [-18.5, 5.54, 43.5], [-16.83, 4.37, 40.76], [-0.07, 3.21, 40.76], [-18.5, 2.05, 38.03], [-18.5, 5.54, 38.03], [-16.82, 4.39, 35.2], [-0.09, 3.26, 35.23], [-18.55, 2.05, 32.52], [-18.45, 5.57, 32.5], [-11.81, 4.34, 48.98], [-15.16, 3.22, 49.01], [-13.47, 2.06, 46.34], [-13.47, 5.55, 46.34], [-15.15, 6.7, 43.5], [-15.15, 3.21, 43.5], [-13.47, 2.05, 40.76], [-16.83, 0.89, 40.76], [-15.15, 6.7, 38.03], [-15.15, 3.21, 38.03], [-13.5, 2.01, 35.19], [-16.81, 0.91, 35.23], [-15.19, 6.65, 32.45], [-15.13, 3.2, 32.55], [-18.51, 2.02, 48.98], [-1.76, 0.89, 49.01], [-0.07, 6.7, 46.34], [-0.06, 3.23, 46.34], [-1.74, 4.37, 43.5], [-1.74, 0.89, 43.5], [-0.07, 6.7, 40.76], [-3.42, 5.54, 40.76], [-1.74, 4.37, 38.03], [-1.74, 0.89, 38.03], [-0.05, 6.68, 35.21], [-3.42, 5.52, 35.22], [-1.8, 4.35, 32.51], [-1.73, 0.85, 32.67], [-1.75, 4.34, 48.98], [-5.11, 3.22, 49.01], [-3.42, 2.06, 46.34], [-3.42, 5.55, 46.34], [-5.1, 6.7, 43.5], [-5.1, 3.21, 43.5], [-3.42, 2.05, 40.76], [-6.77, 0.89, 40.76], [-5.1, 6.7, 38.03], [-5.1, 3.21, 38.03], [-3.45, 2.04, 35.21], [-6.77, 0.91, 35.22], [-5.12, 6.68, 32.48], [-5.1, 3.19, 32.52]], "relaxed_positions_A": [[-14.07, 3.49, 6.99], [-16.08, 2.33, 8.26], [-16.09, 2.32, 11.06], [-12.07, 0.0, 12.33], [-16.09, 2.32, 15.43], [-14.08, 1.16, 16.7], [-14.08, 1.16, 19.49], [-16.09, 2.32, 20.76], [-14.08, 1.16, 23.86], [-16.09, 0.0, 25.13], [-18.11, 3.51, 27.93], [-14.09, 1.16, 29.21], [-16.08, 0.01, 6.99], [-18.09, 5.81, 8.26], [-18.1, 5.81, 11.06], [-14.08, 3.48, 12.33], [-18.1, 5.81, 15.43], [-16.09, 4.64, 16.7], [-16.09, 4.64, 19.49], [-18.1, 5.81, 20.76], [-16.09, 4.64, 23.86], [-18.1, 3.49, 25.14], [-0.02, 0.01, 27.93], [-16.1, 4.67, 29.21], [-10.05, 3.49, 6.99], [-12.06, 2.33, 8.26], [-12.07, 2.32, 11.06], [-8.04, 0.0, 12.33], [-12.07, 2.32, 15.43], [-10.06, 1.16, 16.7], [-10.06, 1.16, 19.49], [-12.07, 2.32, 20.76], [-10.06, 1.16, 23.86], [-12.06, 0.0, 25.14], [-14.11, 3.48, 27.94], [-10.04, 1.15, 29.2], [-12.06, 0.01, 6.99], [-14.07, 5.81, 8.26], [-14.08, 5.81, 11.06], [-10.06, 3.48, 12.33], [-14.08, 5.81, 15.43], [-12.07, 4.64, 16.7], [-12.07, 4.64, 19.49], [-14.08, 5.81, 20.76], [-12.07, 4.64, 23.86], [-14.08, 3.48, 25.14], [-16.08, 6.97, 27.91], [-12.06, 4.63, 29.16], [-6.03, 3.49, 6.99], [-8.04, 2.33, 8.26], [-8.04, 2.32, 11.06], [-4.02, 0.0, 12.33], [-8.04, 2.32, 15.43], [-6.03, 1.16, 16.7], [-6.03, 1.16, 19.49], [-8.04, 2.32, 20.76], [-6.03, 1.16, 23.86], [-8.04, 6.96, 25.13], [-10.03, 3.46, 27.9], [-6.03, 1.14, 29.2], [-8.04, 0.01, 6.99], [-10.05, 5.81, 8.26], [-10.06, 5.81, 11.06], [-6.03, 3.48, 12.33], [-10.06, 5.81, 15.43], [-8.04, 4.64, 16.7], [-8.04, 4.64, 19.49], [-10.06, 5.81, 20.76], [-8.04, 4.64, 23.86], [-10.06, 3.48, 25.12], [-12.07, 0.02, 27.94], [-8.04, 4.61, 29.19], [-2.01, 3.49, 6.99], [-4.02, 2.33, 8.26], [-4.02, 2.32, 11.06], [0.0, 0.0, 12.33], [-4.02, 2.32, 15.43], [-2.01, 1.16, 16.7], [-2.01, 1.16, 19.49], [-4.02, 2.32, 20.76], [-2.01, 1.16, 23.86], [-4.03, 0.0, 25.12], [-6.02, 3.47, 27.94], [-2.03, 1.19, 29.16], [-4.02, 0.01, 6.99], [-6.03, 5.81, 8.26], [-6.03, 5.81, 11.06], [-2.01, 3.48, 12.33], [-6.03, 5.81, 15.43], [-4.02, 4.64, 16.7], [-4.02, 4.64, 19.49], [-6.03, 5.81, 20.76], [-4.02, 4.64, 23.86], [-6.03, 3.48, 25.14], [-8.04, 6.94, 27.92], [-4.01, 4.66, 29.19], [-18.09, 3.49, 6.99], [-20.11, 2.33, 8.26], [0.0, 2.32, 11.06], [-16.09, 0.0, 12.33], [0.0, 2.32, 15.43], [-18.1, 1.16, 16.7], [-18.1, 1.16, 19.49], [0.0, 2.32, 20.76], [-18.1, 1.16, 23.86], [-20.11, 6.96, 25.14], [-2.01, 3.5, 27.89], [-18.1, 1.17, 29.18], [-20.11, 0.01, 6.99], [-2.01, 5.81, 8.26], [-2.01, 5.81, 11.06], [-18.1, 3.48, 12.33], [-2.01, 5.81, 15.43], [-20.11, 4.64, 16.7], [0.0, 4.64, 19.49], [-2.01, 5.81, 20.76], [0.0, 4.64, 23.86], [-2.01, 3.49, 25.12], [-4.02, 6.97, 27.9], [-0.03, 4.64, 29.2], [-5.11, 6.67, 48.87], [-8.46, 5.54, 48.9], [-6.78, 4.38, 46.23], [-6.77, 0.91, 46.22], [-8.45, 2.05, 43.38], [-8.45, 5.54, 43.38], [-6.78, 4.38, 40.65], [-10.13, 3.21, 40.65], [-8.45, 2.05, 37.92], [-8.45, 5.54, 37.92], [-6.78, 4.37, 35.15], [-10.09, 3.2, 35.16], [-8.48, 2.04, 32.49], [-8.44, 5.7, 32.55], [-8.46, 2.02, 48.87], [-11.82, 0.89, 48.9], [-10.13, 6.71, 46.23], [-10.12, 3.23, 46.22], [-11.8, 4.38, 43.38], [-11.8, 0.89, 43.38], [-10.13, 6.7, 40.65], [-13.48, 5.54, 40.65], [-11.8, 4.38, 37.92], [-11.8, 0.89, 37.92], [-10.14, 6.71, 35.16], [-13.52, 5.54, 35.16], [-11.85, 4.34, 32.6], [-11.84, 0.87, 32.5], [-15.16, 6.67, 48.87], [-18.52, 5.54, 48.9], [-16.83, 4.38, 46.23], [-16.83, 0.91, 46.22], [-18.51, 2.05, 43.38], [-18.51, 5.54, 43.38], [-16.83, 4.38, 40.65], [-0.07, 3.21, 40.65], [-18.51, 2.05, 37.92], [-18.51, 5.54, 37.92], [-16.83, 4.38, 35.13], [-0.07, 3.26, 35.15], [-18.52, 2.03, 32.59], [-18.44, 5.61, 32.47], [-11.81, 4.35, 48.87], [-15.17, 3.22, 48.9], [-13.48, 2.06, 46.23], [-13.48, 5.55, 46.22], [-15.16, 6.7, 43.38], [-15.16, 3.21, 43.38], [-13.48, 2.05, 40.65], [-16.83, 0.89, 40.65], [-15.16, 6.7, 37.92], [-15.16, 3.21, 37.92], [-13.5, 2.02, 35.15], [-16.82, 0.91, 35.14], [-15.18, 6.66, 32.47], [-15.13, 3.19, 32.48], [-18.52, 2.02, 48.87], [-1.76, 0.89, 48.9], [-0.07, 6.71, 46.23], [-0.07, 3.23, 46.22], [-1.75, 4.38, 43.38], [-1.75, 0.89, 43.38], [-0.07, 6.7, 40.65], [-3.43, 5.54, 40.65], [-1.75, 4.38, 37.92], [-1.75, 0.89, 37.92], [-0.04, 6.69, 35.18], [-3.44, 5.51, 35.15], [-1.79, 4.35, 32.54], [-1.7, 0.85, 32.63], [-1.76, 4.35, 48.87], [-5.11, 3.22, 48.9], [-3.42, 2.06, 46.23], [-3.42, 5.55, 46.22], [-5.1, 6.7, 43.38], [-5.1, 3.21, 43.38], [-3.43, 2.05, 40.65], [-6.78, 0.89, 40.65], [-5.1, 6.7, 37.92], [-5.1, 3.21, 37.92], [-3.46, 2.03, 35.18], [-6.76, 0.91, 35.15], [-5.13, 6.68, 32.51], [-5.13, 3.18, 32.48]], "largest_force_eV_per_A": 0.035}, "notes_on_the_results": {"warnings": ["The comparison with measurements had no search of the whole zone, and took every spin–orbit shift from r²SCAN, so it doesn't test how the edges of TlBr are found here."]}, "run_times": ["structure search with the learned potential PET-MAD and D3 (204 atoms): 244 s on 16 vCPUs (AMD EPYC).", "r²SCAN+rVV10 potentials and edges of a bulk crystal in our DFT code, 2 runs (2 to 4 atoms): 5 to 8 s each on 16 vCPUs (Intel Xeon).", "HSE06 band edges of a bulk crystal in our DFT code, 2 runs (2 to 4 atoms): 5 to 13 s each on 16 vCPUs (AMD EPYC).", "r²SCAN+rVV10 relaxation of a slab in our DFT code, 3 runs (84 to 204 atoms): 111 to 1,093 s each on 16 vCPUs (AMD EPYC, Intel Xeon).", "r²SCAN+rVV10 single point of a slab in our DFT code (204 atoms): 353 s on 60 vCPUs (Intel Xeon).", "r²SCAN+rVV10 single point of a slab in our DFT code, 2 runs (84 to 120 atoms): 170 to 287 s each on 16 vCPUs (AMD EPYC, Intel Xeon).", "HSE06 band edges of InSe, at listed points and over the zone, in our DFT code (4 atoms): 20 s on 16 vCPUs (AMD EPYC).", "HSE06 band edges of TlBr, at listed points and over the zone, in our DFT code (2 atoms): 7 s on 16 vCPUs (AMD EPYC).", "HSE06 band edges of TlBr over the zone, without and with spin–orbit coupling, each started from r²SCAN, in our DFT code (2 atoms): 58 s on 16 vCPUs (Intel Xeon)."]}